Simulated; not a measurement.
{"property": "energy of a planar fault", "host": "InN", "host_structure": "wurtzite", "fault": "inversion domain boundary of the type IDB* on (1 0 -1 0)", "condition": "10×10²⁰ free holes per cm³", "series": ["The inversion domain boundary of the type IDB* on (1 0 -1 0) in wurtzite InN, by free carriers"], "definition": "The energy is the excess over the perfect crystal, for each unit of the fault's area. The two elements change places across the boundary, and one side is shifted by c/2, so that as built no like atoms bond. The carriers have a uniform background of opposite charge in place of dopants, in the neutral crystal's lattice. The smearing weakens their binding, and a deep level can draw only on the carriers of this short cell.", "method": "r²SCAN, with plane waves and PAW, in a periodic cell of 80 atoms with no vacuum, and two boundaries in its 62 Å. Its structure was searched for in the unstrained neutral crystal. The learned potential PET-MAD relaxed 4 shaken starts, and 4 in cells doubled in the plane. r²SCAN relaxed the ideal structure, the potential's lowest and a shake of the best, with the atoms and the cell's third vector free. No atom was added or removed. The best was then shaken and relaxed again with the free carriers, so a quite different form that this favours would be missed. The plane waves faded out smoothly about a cutoff of 510 eV, with Gaussian smearing of 0.1 eV, and energies are taken to zero width. It was relaxed on 14×9×1 k-points, and its energy is on 29×18×2. The DFT code's search for lower electronic states ran on each final structure, and included magnetic ones. HSE06 and LDA repeated it as single points on r²SCAN's structures, at 480 and 480 eV. The structures were scaled by 0.988 for LDA, which brings the pure host to that functional's own volume. HSE06 took the coarser mesh, and its energies add r²SCAN's change from that to the finer one. There is no spin–orbit coupling, and no vibration or temperature. Neighbours are listed out to 2.64 Å, or to 1.22 times the nearest one's distance if that is more.", "known_errors": "Boundaries of this sort haven't been checked against measurements. Cells half as long again moved 14 faults' energies by 1.2 mJ/m² (0.5%) on average, and at most by 9 (2.5%). A search with about three times the starts changed none of 19 boundaries drawn at random. The effect of strain or of carriers hasn't been checked against measurements.", "doubts": ["Some of these results are doubtful; see the notes after them."], "fault_energy_mJ_per_m2": {"r2SCAN": 208, "HSE06": 194, "PBEsol": null, "LDA": 227}, "agreement": "The methods agree on the sign. They span 33, or 16% of their mean size.", "at_the_fault_r2SCAN": {"energy_for_each_cell_of_the_plane_meV": 263.6, "area_of_that_cell_ang2": 20.3, "on_the_coarser_mesh_mJ_per_m2": 208, "expansion_along_the_normal_ang": 0.06, "nearest_inequivalent_atoms": [{"element": "In", "height_ang": -5.15, "neighbours_ang": "3 N at 2.161, 1 N at 2.171", "bader_charge_e": 1.56}, {"element": "N", "height_ang": -5.15, "neighbours_ang": "3 In at 2.161, 1 In at 2.171", "bader_charge_e": -1.53}, {"element": "In", "height_ang": -4.13, "neighbours_ang": "2 N at 2.160, 2 N at 2.167", "bader_charge_e": 1.56}, {"element": "N", "height_ang": -4.13, "neighbours_ang": "2 In at 2.160, 2 In at 2.167", "bader_charge_e": -1.53}, {"element": "N", "height_ang": -2.08, "neighbours_ang": "2 In at 2.146, 2 In at 2.166", "bader_charge_e": -1.53}, {"element": "In", "height_ang": -2.07, "neighbours_ang": "2 N at 2.141, 2 N at 2.166", "bader_charge_e": 1.58}, {"element": "In", "height_ang": -1.08, "neighbours_ang": "2 N at 2.146, 1 N at 2.162, 1 N at 2.207", "bader_charge_e": 1.56}, {"element": "N", "height_ang": -1.08, "neighbours_ang": "2 In at 2.141, 1 In at 2.162, 1 In at 2.207", "bader_charge_e": -1.54}]}, "perfect_crystal_r2SCAN": {"space_group": "P6_3mc (186)", "unstrained_cell_to_which_the_indices_refer": {"a_ang": 3.548, "b_ang": 3.548, "c_ang": 5.722, "alpha": 90.0, "beta": 90.0, "gamma": 120.0}, "bulk_modulus_at_fixed_shape_and_sites_GPa": 140, "unstrained_gap_eV": 0.08, "atoms": [{"element": "In", "neighbours_ang": "3 N at 2.162, 1 N at 2.170", "bader_charge_e": 1.56}, {"element": "N", "neighbours_ang": "3 In at 2.162, 1 In at 2.170", "bader_charge_e": -1.53}]}, "structure_r2SCAN": {"space_group": "Pbam (55)", "cell_ang": [[3.548, 0.0, 0.0], [0.0, 5.722, 0.0], [0.0, 0.0, 61.566]], "atoms_ang": ["In 0.000 0.020 0.967", "N 0.000 3.572 0.967", "In 1.774 2.881 1.991", "N 1.774 0.711 1.991", "In 1.774 0.020 4.039", "N 1.774 3.572 4.039", "In 0.000 2.881 5.063", "N 0.000 0.711 5.063", "In 0.000 0.021 7.112", "N 0.000 3.572 7.111", "In 1.774 2.881 8.134", "N 1.774 0.711 8.136", "In 1.774 0.020 10.185", "N 1.774 3.572 10.184", "In 0.000 2.876 11.200", "N 0.000 0.708 11.209", "In 0.000 0.018 13.264", "N 0.000 3.576 13.252", "In 1.774 2.899 14.251", "N 1.774 0.692 14.255", "N 1.774 2.870 16.413", "In 1.774 0.663 16.417", "N 0.000 -0.014 17.416", "In 0.000 3.544 17.405", "N 0.000 2.854 19.460", "In 0.000 0.687 19.468", "N 1.774 -0.009 20.484", "In 1.774 3.542 20.483", "N 1.774 2.852 22.532", "In 1.774 0.681 22.534", "N 0.000 -0.010 23.557", "In 0.000 3.542 23.557", "N 0.000 2.851 25.605", "In 0.000 0.681 25.605", "N 1.774 -0.010 26.629", "In 1.774 3.542 26.629", "N 1.774 2.851 28.677", "In 1.774 0.681 28.677", "N 0.000 -0.010 29.702", "In 0.000 3.542 29.701", "N 0.000 2.851 31.750", "In 0.000 0.681 31.750", "N 1.774 -0.010 32.774", "In 1.774 3.542 32.774", "N 1.774 2.851 34.822", "In 1.774 0.681 34.822", "N 0.000 -0.010 35.846", "In 0.000 3.542 35.846", "N 0.000 2.851 37.894", "In 0.000 0.681 37.895", "N 1.774 -0.009 38.919", "In 1.774 3.542 38.917", "N 1.774 2.852 40.967", "In 1.774 0.681 40.968", "N 0.000 -0.007 41.992", "In 0.000 3.548 41.983", "N 0.000 2.847 44.035", "In 0.000 0.683 44.046", "N 1.774 0.009 45.038", "In 1.774 3.524 45.034", "In 1.774 0.038 47.200", "N 1.774 3.553 47.196", "In 0.000 2.879 48.188", "N 0.000 0.715 48.199", "In 0.000 0.015 50.251", "N 0.000 3.569 50.243", "In 1.774 2.881 51.266", "N 1.774 0.711 51.267", "In 1.774 0.020 53.317", "N 1.774 3.572 53.315", "In 0.000 2.882 54.339", "N 0.000 0.711 54.340", "In 0.000 0.020 56.388", "N 0.000 3.572 56.388", "In 1.774 2.881 57.412", "N 1.774 0.711 57.412", "In 1.774 0.020 59.460", "N 1.774 3.572 59.460", "In 0.000 2.881 60.484", "N 0.000 0.711 60.484"]}, "notes_on_the_results": {"doubts": ["In HSE06 the DFT code warned of excitonic_instability. That is a numerical caution on a cell with little or no gap, and not a finding.", "PBEsol gave no result, as its run crashed, or ran out of time or memory."]}, "run_times": ["r²SCAN relaxation of the perfect crystal, in the DFT code (4 atoms): 14 s on 8 vCPUs (AMD EPYC).", "a search of a boundary's structures on the learned potential PET-MAD (80 atoms): 66 s on 16 vCPUs (AMD EPYC).", "r²SCAN relaxation of a fault, with single points of it and of the perfect crystal, in the DFT code, in which at least one calculation stopped for want of memory (80 atoms): 1,197 s on 16 vCPUs (AMD EPYC).", "r²SCAN relaxation of a fault under its strain or carriers, with single points of it and of the perfect crystal, in the DFT code, in which at least one calculation stopped for want of memory (80 atoms): 1,753 s on 32 vCPUs (AMD EPYC).", "HSE06 single points on r²SCAN's structures, in the DFT code (80 atoms): 2,039 s on 32 vCPUs (AMD EPYC).", "PBEsol search for the perfect crystal's volume, in the DFT code (4 atoms): 5 s on 8 vCPUs (AMD EPYC).", "PBEsol single points on r²SCAN's structures, in the DFT code (80 atoms): 468 s on 32 vCPUs (Intel Xeon).", "LDA search for the perfect crystal's volume, in the DFT code (4 atoms): 6 s on 8 vCPUs (AMD EPYC).", "LDA single points on r²SCAN's structures, in the DFT code, 2 runs (80 atoms): 209 to 420 s each on 32 vCPUs (AMD EPYC)."]}